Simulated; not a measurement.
{"material": "amorphous Si₇₇La₁₆Ti₇ oxynitride with 20% N", "family": "silicate, aluminate and oxynitride glasses", "design": {"Al": 0, "Mg": 0, "Sr": 0, "La": 16, "Y": 0, "Sc": 0, "Ta": 0, "Ti": 7, "nitrogen": 20}, "nominal_atomic_percent": {"Si": 28.05, "La": 5.83, "Ti": 2.55, "O": 50.86, "N": 12.71}, "method": "One small cell of this glass, which a learned potential quenched from the melt. r²SCAN in the DFT code relaxed the atoms without spin, in a cell whose volume the potential had set, and HSE06 was run on the result. A gap lies between a cell's highest filled and lowest empty levels at Γ, so tail and defect states count. The formation energy is from the elements' crystals and O₂ and N₂ molecules, with no correction. The quench is many orders of magnitude faster than any real melt's, and the glass has no hydrogen or pores, so a deposited film may be denser or lighter. This composition may crystallise, unmix or lose nitrogen when it is really melted.", "check_against_measurements": "None of these values has been checked against measurements.", "atoms_in_the_cell": {"La": 4, "N": 10, "O": 41, "Si": 23, "Ti": 2}, "shows_crystalline_order": false, "formation_energy_ev_per_atom": -2.615, "r2scan_gap_ev": 2.672, "hse06_gap_ev": 3.872, "relaxation": {"converged": true, "steps": 7, "energy_change_ev": -0.132, "largest_force_left_ev_per_angstrom": 0.034}, "structure_from_the_learned_potential": {"cubic_cell_side_angstrom": 10.374, "positions_angstrom": {"La": [[0.995, 9.146, 4.246], [7.69, 7.525, 3.608], [4.464, 5.7, 6.381], [0.81, 2.616, 1.282]], "N": [[6.986, 6.243, 1.758], [6.66, 3.4, 3.162], [6.501, 9.718, 4.32], [4.111, 2.151, 2.798], [8.109, 0.787, 6.197], [8.743, 3.112, 8.003], [5.81, 5.599, 10.037], [4.408, 9.776, 2.271], [2.053, 7.957, 2.401], [10.246, 6.91, 3.601]], "O": [[6.484, 2.894, 9.626], [7.033, 5.702, 4.74], [10.208, 7.46, 8.672], [4.501, 4.257, 4.605], [4.4, 1.165, 0.181], [3.122, 1.597, 8.355], [2.041, 3.397, 9.997], [1.614, 1.002, 3.102], [8.561, 2.504, 1.121], [2.445, 2.475, 5.06], [4.226, 3.998, 8.466], [8.099, 7.626, 10.164], [8.855, 5.943, 7.078], [3.905, 9.453, 8.957], [0.101, 6.812, 0.777], [9.108, 4.398, 3.56], [8.403, 5.18, 9.592], [4.367, 8.008, 3.925], [8.195, 8.611, 7.223], [6.422, 1.142, 1.695], [8.347, 1.388, 3.507], [1.985, 0.341, 0.041], [2.48, 6.569, 7.671], [6.561, 4.721, 7.717], [10.069, 9.346, 0.177], [1.098, 5.081, 2.472], [4.572, 4.671, 1.98], [0.872, 4.657, 5.138], [7.79, 0.441, 8.83], [10.148, 1.448, 9.791], [10.37, 2.299, 5.972], [5.229, 7.513, 7.382], [3.724, 0.22, 4.657], [4.388, 7.177, 1.314], [0.948, 9.804, 8.233], [0.278, 7.9, 6.297], [3.171, 8.943, 6.61], [9.112, 9.441, 4.246], [1.95, 3.692, 7.288], [7.933, 3.402, 5.596], [5.83, 9.999, 7.243]], "Si": [[1.3, 3.259, 5.876], [0.547, 0.042, 9.649], [9.37, 7.487, 7.246], [0.897, 6.769, 2.199], [7.416, 6.158, 0.114], [2.959, 1.481, 3.893], [5.37, 5.893, 1.292], [7.508, 2.158, 2.337], [7.946, 0.185, 4.562], [5.734, 4.212, 9.082], [4.811, 0.957, 1.717], [8.203, 4.743, 8.003], [4.588, 8.966, 7.513], [3.701, 8.19, 2.344], [4.942, 3.64, 3.2], [3.372, 0.503, 9.526], [9.702, 7.825, 10.183], [2.778, 3.186, 8.598], [7.455, 10.104, 7.394], [0.096, 5.247, 3.84], [4.894, 9.62, 3.963], [8.801, 2.35, 6.459], [7.616, 4.271, 4.288]], "Ti": [[8.207, 2.07, 9.554], [1.763, 8.124, 7.537]]}}, "structure_relaxed_by_dft": {"cubic_cell_side_angstrom": 10.374, "positions_angstrom": {"La": [[0.967, 9.157, 4.255], [7.675, 7.526, 3.6], [4.536, 5.696, 6.369], [0.867, 2.616, 1.283]], "N": [[6.955, 6.226, 1.748], [6.642, 3.409, 3.162], [6.501, 9.723, 4.298], [4.116, 2.136, 2.802], [8.114, 0.782, 6.177], [8.749, 3.103, 7.997], [5.794, 5.596, 10.006], [4.41, 9.78, 2.261], [2.051, 7.954, 2.415], [10.229, 6.918, 3.6]], "O": [[6.502, 2.9, 9.614], [6.965, 5.693, 4.776], [10.23, 7.457, 8.692], [4.458, 4.312, 4.556], [4.377, 1.19, 0.165], [3.095, 1.571, 8.339], [2.078, 3.403, 9.982], [1.612, 0.988, 3.097], [8.555, 2.543, 1.126], [2.442, 2.475, 5.04], [4.238, 3.958, 8.43], [8.098, 7.616, 10.18], [8.847, 5.961, 7.099], [3.902, 9.445, 8.973], [0.082, 6.801, 0.808], [9.077, 4.437, 3.58], [8.393, 5.16, 9.603], [4.368, 8.022, 3.924], [8.223, 8.622, 7.244], [6.417, 1.164, 1.674], [8.334, 1.398, 3.489], [1.983, 0.347, 0.075], [2.538, 6.629, 7.755], [6.579, 4.708, 7.708], [10.08, 9.326, 0.196], [1.07, 5.06, 2.478], [4.548, 4.629, 1.923], [0.874, 4.65, 5.122], [7.833, 0.454, 8.821], [10.152, 1.446, 9.828], [10.366, 2.304, 5.957], [5.268, 7.519, 7.412], [3.707, 0.204, 4.654], [4.372, 7.16, 1.321], [0.987, 9.791, 8.278], [0.296, 7.874, 6.31], [3.21, 8.949, 6.624], [9.104, 9.464, 4.217], [1.947, 3.683, 7.278], [7.923, 3.405, 5.598], [5.85, 10.007, 7.279]], "Si": [[1.302, 3.256, 5.858], [0.55, 0.032, 9.675], [9.399, 7.496, 7.278], [0.898, 6.764, 2.215], [7.391, 6.15, 0.114], [2.958, 1.463, 3.885], [5.341, 5.869, 1.267], [7.496, 2.179, 2.327], [7.935, 0.195, 4.534], [5.732, 4.205, 9.059], [4.808, 0.953, 1.694], [8.216, 4.744, 8.015], [4.615, 8.958, 7.543], [3.703, 8.192, 2.342], [4.92, 3.648, 3.179], [3.348, 0.496, 9.526], [9.702, 7.808, 10.188], [2.786, 3.162, 8.573], [7.476, 10.114, 7.391], [0.076, 5.253, 3.844], [4.887, 9.626, 3.954], [8.798, 2.345, 6.443], [7.584, 4.289, 4.29]], "Ti": [[8.202, 2.08, 9.564], [1.801, 8.138, 7.533]]}}, "run_times": ["a learned potential's quench at 7 K/ps in LAMMPS, 4 melts to a run, 4 runs (398 to 401 atoms): 4,393 to 4,802 s each on 4 vCPUs (AMD EPYC).", "a learned potential's quench of 6 small cells in LAMMPS (80 atoms): 281 s on 4 vCPUs (AMD EPYC).", "r²SCAN relaxation, 6 runs (77 to 82 atoms): 53 to 91 s each on 16 vCPUs (AMD EPYC).", "r²SCAN single point, 6 runs (77 to 82 atoms): 7 to 11 s each on 16 vCPUs (AMD EPYC, Intel Xeon).", "HSE06 single point, 6 runs (77 to 82 atoms): 14 to 24 s each on 16 vCPUs (AMD EPYC)."]}